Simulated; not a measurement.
{"series": "Adsorption of C4F8 on H-ended Si", "what_changes": "the face", "about": "These values are gathered from the members' own records, and the series may have further members that aren't given here. A pair of members is compared in the methods that have both. The methods disagree on it if two put it in opposite orders, each by more than any stated margin, and it's otherwise too close to tell if one is within that margin. Signs are counted likewise. A percentage is null where the mean size is within the margin. Agreement between methods doesn't show that they're right.", "quantities": [{"quantity": "adsorption energy, in eV", "methods_and_checks": ["Plane-wave PAW DFT, with one adsorbate in a periodic slab's cell. A learned potential proposed the poses, r²SCAN+rVV10 relaxed the best, and the other functionals took its lowest structure, which they relaxed again on metals and left as it was elsewhere, so another form may be lower in them. Each value is for the lowest structure found in which the adsorbate stays whole, counted from the clean slab and the free adsorbate, and is negative for binding. A member that reacted in every start, or in effect in its lowest structure, is missing. Reactions weren't searched for and no barrier was calculated, so a member with no remark on a lower product may be only metastable too. Members can also differ in their cell, as each one's coverage shows, and unlike surfaces in their slab's thickness and in how fully they're ended."], "members": [{"member": "Si(100)-(2×1), with one H on each dimer atom", "note": "0.8 per nm²; no bond to the surface; its class is unchecked against measurements", "r²SCAN+rVV10": -0.3, "rev-vdW-DF2": -0.24, "RPBE-D3": -0.15, "HSE06-D3": -0.23, "ωB97M-V": -0.34}, {"member": "Si(110), with one H on each top Si atom", "note": "0.8 per nm²; no bond to the surface; its class is unchecked against measurements", "r²SCAN+rVV10": -0.28, "rev-vdW-DF2": -0.24, "RPBE-D3": -0.18, "HSE06-D3": -0.23, "ωB97M-V": -0.31}, {"member": "Si(111), with one H on each top Si atom", "note": "0.9 per nm²; no bond to the surface; its class is unchecked against measurements", "r²SCAN+rVV10": -0.23, "rev-vdW-DF2": -0.22, "RPBE-D3": -0.18, "HSE06-D3": -0.22, "ωB97M-V": -0.27}], "agreement": {"margin": 0.05, "all methods": {"on_each_member's_sign": {"agree": 3, "disagree": 0}, "on_each_pair's_order": {"agree": 0, "disagree": 0, "too_close_to_tell": 3}}, "rev-vdW-DF2 against r²SCAN+rVV10": {"on_each_member's_sign": {"agree": 3, "disagree": 0}, "on_each_pair's_order": {"agree": 0, "disagree": 0, "too_close_to_tell": 3}, "mean_difference": 0.0367, "mean_absolute_difference_as_percent_of_the_mean_size": 13.6, "mean_absolute_difference_in_changes_between_members_as_percent_of_their_mean_size": null}, "RPBE-D3 against r²SCAN+rVV10": {"on_each_member's_sign": {"agree": 3, "disagree": 0}, "on_each_pair's_order": {"agree": 0, "disagree": 0, "too_close_to_tell": 3}, "mean_difference": 0.1, "mean_absolute_difference_as_percent_of_the_mean_size": 37.0, "mean_absolute_difference_in_changes_between_members_as_percent_of_their_mean_size": null}, "HSE06-D3 against r²SCAN+rVV10": {"on_each_member's_sign": {"agree": 3, "disagree": 0}, "on_each_pair's_order": {"agree": 0, "disagree": 0, "too_close_to_tell": 3}, "mean_difference": 0.0433, "mean_absolute_difference_as_percent_of_the_mean_size": 16.0, "mean_absolute_difference_in_changes_between_members_as_percent_of_their_mean_size": null}, "ωB97M-V against r²SCAN+rVV10": {"on_each_member's_sign": {"agree": 3, "disagree": 0}, "on_each_pair's_order": {"agree": 1, "disagree": 0, "too_close_to_tell": 2}, "mean_difference": -0.0367, "mean_absolute_difference_as_percent_of_the_mean_size": 13.6, "mean_absolute_difference_in_changes_between_members_as_percent_of_their_mean_size": null}}}]}